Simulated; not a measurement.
{"film": "amorphous In–Ga–Sn oxide (In:Ga:Sn = 1:1:1)", "defect": "one H in an oxygen vacancy", "series": "Single H atoms in oxygen vacancies in amorphous In–Ga–Sn oxide (In:Ga:Sn = 1:1:1), from site to site", "method": "Plane-wave PAW DFT in our DFT code, at the one k-point (¼, ¼, ¼) and at the film's own fixed lattice. r²SCAN found the structures, with the middle of a smooth cutoff at 330 eV in the searches and then at 540 eV. HSE06, DD-PBE0 and HISS are single points at those structures, at 510 eV. DD-PBE0 has 1/ε∞ = 0.269 of exact exchange, by the film's calculated ε∞, and HISS is a double range-separated hybrid. An even number of electrons was relaxed without spin, and then tested for a lower magnetic state in r²SCAN, but in the hybrids only at saddles with a narrow gap. \"HSE06, relaxed\" is no single point, but has each structure converged again in HSE06. At each charge DFT relaxed starting structures about the site, and for a full shell that stayed there a learned potential proposed more. The lowest form at the site was taken, which needn't be the lowest in the cell. Where hops were searched, it then settled, step by step, into any lower minimum that it reaches with its electrons kept, either over less than 0.2 eV or, if that minimum is no hop away, by a way no higher than its lowest hop. Values are for the settled form unless they say otherwise. Only forms with the H on metal were searched, and a hydroxyl beside trapped electrons may lie lower, as one did by 1.1 eV in r²SCAN in a cell of amorphous SnO₂. Further electrons count as the defect's if a metal within 4.2 Å of the H has a good share of them, so their trap may be a new bond beside it. Some starts at −1 moved metals, an O or the H by 1 to 3 Å to make room for one, and how fast such a form arises is unknown. The learned potential followed up only the first round of those starts, and only where that gave a new or lower form. A hop moves an O or H by over 1.5 Å to another site, or changes what an H is bonded to. It keeps any trapped electrons at every minimum and saddle on its way, and in r²SCAN has a barrier back of at least 0.15 eV. Its barrier is r²SCAN's highest saddle over the start, with no zero-point energy or correction for images. Where it has several, those within 0.1 eV of that one were tested too, and some lower ones, as where its prefactor is large. Its rate adds the waiting time over any of them that lengthens the wait by a quarter or more in some method. An untested one may still be the slowest. A rate is along that one way, and counts no time in any minimum but the start. A hop's end may fall further. A single hop may be undone, so these aren't the activation energies of diffusion. Climbing-image nudged elastic bands (NEBs) ran towards the likeliest neighbouring minima. A saddle was sought at each hump, and any that converged was relaxed down both sides, until saddles, or NEBs with no hump, joined the two ends, or a few rounds had run. The lowest hops found are given, with each sort of end in turn. Rates are from harmonic transition-state theory with quantum modes and no thermal expansion, times Skodje and Truhlar's tunnelling factor for a parabolic barrier. A prefactor is one saddle's rate divided by exp(−barrier/kT), so it includes the zero-point energy, which the barrier leaves out. Every method's rate has r²SCAN's prefactor, in which any other mode within 15 cm⁻¹ of zero counts as 15. The modes are the whole cell's, at the lower cutoff. Structures and charges are r²SCAN's. A metal counts as bonded to O and to H within 2.65 and 2.45 Å for In, 2.35 and 2.2 Å for Ga and 2.6 and 2.35 Å for Sn. A bond to O is broken or made if it passes that by 0.15 Å on both sides. Coordinates are in Å from the O, the vacant site, the H or the middle of two H.", "film's_making": "The film is modelled by 6 cubic and periodic cells of 152 atoms, with no surface and no hydrogen of their own. They're fully oxidised (In at +3, Ga at +3, Sn at +4), so no cation dopes them, and they have no carriers. A learned potential cooled each from a melt, at 30 K/ps from 1,900 to 700 K, at no pressure. Its cations began mixed at random, and cells so small can't show whether they would separate. r²SCAN relaxed the cells to zero pressure, though a cube keeps a shear stress, mostly of 1 to 2 GPa, and aged them: it put a vacancy (neutral, and +2) or a proton at each O, or a hydride beside each metal atom, relaxed, undid that and relaxed again, and kept forms that were over 0.04 eV lower with no O–O or metal–metal bond. A wider search can still find lower ones. A sputtered or ALD film isn't made so, and its structure may differ.", "known_errors": "A random sample of defects was repeated, across some tens of amorphous oxides of In or Sn with various other cations. At the same structures, 55 r²SCAN barriers differed in VASP by 0.04 eV (root mean square; 5% of their mean). Against the RPA at the same structures, 227 barriers differed by 14% of their mean in r²SCAN, 8% in HSE06, 7% in DD-PBE0 and 18% in HISS (root mean squares). On average r²SCAN's were 7% lower, and HISS's 7% higher. The following tests are of the same methods in amorphous In–Ga–Zn oxides, and not in this film. At 34 sites r²SCAN's search was repeated with twice the effort and another seed. Of their 50 lowest barriers, 37 stayed within 0.05 eV. The rest moved by a median of 24%, and three several-fold, mostly as the defect began in another form. At the full cutoff and with opposite finite differences, 12 hops' r²SCAN prefactors moved by 0.08 of a decade (root mean square; 20%), but the harmonic approximation itself wasn't tested. Converged again in cells eight times as large, in r²SCAN at the lower cutoff, 61 barriers moved by 0.10 eV (root mean square; 12% of their mean), and most where the defect rearranges the film widely. Nine more had saddles whose filled level lay over r²SCAN's conduction edge or within 0.3 eV of it, and at least four of those ionised. Even with their electrons kept at the defect, the nine fell by 25% on average (17% in HSE06 at those structures), and two by over 75%.", "lab_check": "Nothing that this method gives for defects in this film has been checked against measurements. Against six measured amorphous oxides with Sn or Mg, HSE06's gaps were on average 31% too narrow, and HISS's and DD-PBE0's 12 and 15% off (root mean squares). What follows is of the same method in oxides of In, Ga and Zn alone. We found no measured barrier or rate that is known to be this defect's, so these values are unchecked. Models of films' anneals and transistors' drift that were built on like calculations have missed their tests against measurements.", "cell": {"atoms": "In19 Ga19 Sn19 O95", "side_Å": 12.46, "film's_density_g/cm³": 6.24}, "site": "cell 1, site 128 (In3Sn), an O that was chosen at random, apart from its cell's others", "charges": [{"charge": "+1", "start": {"vacant_O_site_in_the_perfect_film": {"its_metals_(and_how_many_O_each_has)": "Sn at 2.05 Å (5 O), In at 2.09 Å (5 O), In at 2.29 Å (6 O), In at 2.30 Å (6 O)", "Bader_charge_e": -1.28, "electron's_potential_energy_over_the_mean_at_O_eV": -0.25}, "hydrogen_is": "H on metal", "hydrogen": [{"nearest_O_Å": 2.53, "its_metals": "Sn at 1.84 Å (4 O), In at 2.02 Å (5 O)", "Bader_charge_e": -0.45}]}, "search": "36 relaxations at neighbouring places, 29 NEBs and 34 saddles", "hops": [{"hop": "from H on metal to a hydroxyl", "saddles_on_the_way": 1, "H_moves_Å": [1.8], "film's_change": {"furthest_move": "In by 0.52 Å", "move_over_0.5_Å": "1 In"}, "saddle": {"its_unstable_mode_moves_most": "H", "hydrogen": [{"nearest_O_Å": 1.454, "its_metals": "Sn at 2.02 Å (4 O), In at 2.20 Å (4 O)", "Bader_charge_e": -0.1}], "atoms_within_3.5_Å_of_the_moving_H_xyz": "H 0.00 0.00 0.00; O 0.77 0.11 1.23; Sn -1.46 -1.32 -0.42; In 0.60 0.59 -2.03; In -0.36 2.13 1.41; O 2.41 -0.12 -1.03; Ga 2.44 -0.69 0.71; O -1.30 -2.04 1.43; O -0.07 -2.52 -1.25; O -2.86 0.38 0.13; In -0.25 -0.87 2.77; O -1.73 0.86 2.58; O 1.49 2.82 0.72; O -1.12 3.19 -0.27; In -2.42 2.05 -1.36", "imaginary_wavenumber_cm⁻¹": 1202}, "end": {"hydrogen_is": "a hydroxyl", "hydrogen": [{"nearest_O_Å": 0.98, "next_O_Å": 2.42, "between_those_O_Å": 2.76, "nearest_O's_metals": "Ga at 1.95 Å (4 O), In at 2.12 Å (5 O)", "Bader_charge_e": 0.5}], "trapped_electrons": {"of_the_highest_filled_level": "Sn with 4 O has 13% (and gains 0.66 e), In with 4 O has 12% (and gains 0.44 e)", "closest_of_those_metals": "Sn–In at 3.01 Å, against 3.51 in the perfect film"}}, "end_over_the_start_eV": {"r²SCAN": 0.0, "HSE06": -0.15, "DD-PBE0": -0.13, "HISS": -0.05, "HSE06, relaxed": -0.24}, "barrier_eV": {"r²SCAN": 0.82, "HSE06": 0.84, "DD-PBE0": 0.87, "HISS": 1.04, "HSE06, relaxed": 0.84}, "barrier's_range_across_methods": {"eV": 0.22, "percent_of_their_mean": 25}, "zero-point_change_eV": -0.07, "rates": {"100 °C": {"prefactor_THz": 65.0, "log10_of_the_rate_per_second": {"r²SCAN": 2.7, "HSE06": 2.5, "DD-PBE0": 2.1, "HISS": -0.3, "HSE06, relaxed": 2.4}, "range_in_decades": 3.0, "H's_rate_over_D's": 3.3}, "250 °C": {"prefactor_THz": 25.0, "log10_of_the_rate_per_second": {"r²SCAN": 5.5, "HSE06": 5.3, "DD-PBE0": 5.0, "HISS": 3.3, "HSE06, relaxed": 5.3}, "range_in_decades": 2.1, "H's_rate_over_D's": 2.1}, "400 °C": {"prefactor_THz": 17.0, "log10_of_the_rate_per_second": {"r²SCAN": 7.1, "HSE06": 6.9, "DD-PBE0": 6.7, "HISS": 5.4, "HSE06, relaxed": 6.9}, "range_in_decades": 1.7, "H's_rate_over_D's": 1.7}}}, {"hop": "from H on metal to a hydroxyl", "saddles_on_the_way": 1, "H_moves_Å": [2.02], "film's_change": {"furthest_move": "O by 0.58 Å", "move_over_0.5_Å": "1 O", "bonds_broken": "1 In–O and 1 Sn–O"}, "saddle": {"its_unstable_mode_moves_most": "H", "hydrogen": [{"nearest_O_Å": 1.539, "its_metals": "Sn at 1.75 Å (3 O)", "Bader_charge_e": -0.06}], "atoms_within_3.5_Å_of_the_moving_H_xyz": "H 0.00 0.00 0.00; O -1.30 0.74 0.36; Sn 0.58 -1.63 -0.26; In -0.63 2.12 -1.21; O -1.24 0.34 -2.20; Ga -1.71 0.35 2.09; O 0.62 -2.34 1.59; O 0.02 0.79 2.80; In 1.55 1.95 1.52; O -1.05 -2.62 -0.76; O 2.49 0.02 1.61; In -2.83 -0.09 -0.98; O 0.77 3.12 -0.13; In 1.32 -1.03 2.98; O -2.48 -1.39 1.94; O 0.89 1.83 -2.82", "imaginary_wavenumber_cm⁻¹": 765}, "end": {"hydrogen_is": "a hydroxyl", "hydrogen": [{"nearest_O_Å": 0.98, "next_O_Å": 2.44, "between_those_O_Å": 2.6, "nearest_O's_metals": "Ga at 1.89 Å (4 O), In at 2.28 Å (5 O), In at 2.41 Å (5 O)", "Bader_charge_e": 0.49}], "trapped_electrons": {"of_the_highest_filled_level": "Sn with 3 O has 17% (and gains 0.90 e), In with 4 O has 8% (and gains 0.25 e)", "closest_of_those_metals": "Sn–In at 3.02 Å, against 3.51 in the perfect film"}}, "end_over_the_start_eV": {"r²SCAN": 0.21, "HSE06": 0.04, "DD-PBE0": 0.04, "HISS": 0.06, "HSE06, relaxed": 0.01}, "barrier_eV": {"r²SCAN": 0.95, "HSE06": 0.92, "DD-PBE0": 0.93, "HISS": 0.98, "HSE06, relaxed": 0.91}, "barrier's_range_across_methods": {"eV": 0.07, "percent_of_their_mean": 8}, "zero-point_change_eV": -0.03, "rates": {"100 °C": {"prefactor_THz": 14.0, "log10_of_the_rate_per_second": {"r²SCAN": 0.3, "HSE06": 0.7, "DD-PBE0": 0.6, "HISS": -0.1, "HSE06, relaxed": 0.9}, "range_in_decades": 1.0, "H's_rate_over_D's": 1.8}, "250 °C": {"prefactor_THz": 11.0, "log10_of_the_rate_per_second": {"r²SCAN": 3.9, "HSE06": 4.2, "DD-PBE0": 4.1, "HISS": 3.6, "HSE06, relaxed": 4.3}, "range_in_decades": 0.7, "H's_rate_over_D's": 1.6}, "400 °C": {"prefactor_THz": 10.0, "log10_of_the_rate_per_second": {"r²SCAN": 5.9, "HSE06": 6.1, "DD-PBE0": 6.0, "HISS": 5.7, "HSE06, relaxed": 6.2}, "range_in_decades": 0.5, "H's_rate_over_D's": 1.5}}}, {"hop": "H moves among the metals", "saddles_on_the_way": 1, "H_moves_Å": [3.83], "film's_change": {"furthest_move": "O by 1.34 Å", "move_over_0.5_Å": "4 O", "bonds_broken": "2 In–O, 1 Ga–O and 1 Sn–O", "bonds_made": "1 In–O and 3 Sn–O"}, "saddle": {"its_unstable_mode_moves_most": "H", "hydrogen": [{"nearest_O_Å": 2.346, "its_metals": "In at 1.73 Å (4 O)", "Bader_charge_e": -0.27}], "atoms_within_3.5_Å_of_the_moving_H_xyz": "H 0.00 0.00 0.00; In -0.80 1.29 -0.83; O 1.85 0.11 1.44; O -1.63 -1.73 0.88; Ga 1.23 -0.59 -2.19; O 1.72 1.21 -1.68; O 0.26 -2.12 -1.69; O -2.18 -0.10 -1.74; In 2.10 1.84 0.51; O 0.39 2.89 0.02; In -1.85 -2.07 -1.29; Ga 1.00 -0.26 2.95; O 2.33 -2.21 0.24", "imaginary_wavenumber_cm⁻¹": 160}, "end": {"hydrogen_is": "H on metal", "hydrogen": [{"nearest_O_Å": 2.366, "its_metals": "Ga at 1.56 Å (3 O), In at 1.94 Å (5 O)", "Bader_charge_e": -0.43}]}, "end_over_the_start_eV": {"r²SCAN": 0.56, "HSE06": 0.54, "DD-PBE0": 0.54, "HISS": 0.52, "HSE06, relaxed": 0.55}, "barrier_eV": {"r²SCAN": 1.71, "HSE06": 1.58, "DD-PBE0": 1.58, "HISS": 1.59}, "barrier's_range_across_methods": {"eV": 0.13, "percent_of_their_mean": 8}, "zero-point_change_eV": 0.02, "rates": {"100 °C": {"prefactor_THz": 1.3, "log10_of_the_rate_per_second": {"r²SCAN": -10.9, "HSE06": -9.3, "DD-PBE0": -9.2, "HISS": -9.3}, "range_in_decades": 1.7, "H's_rate_over_D's": 1.2}, "250 °C": {"prefactor_THz": 1.6, "log10_of_the_rate_per_second": {"r²SCAN": -4.2, "HSE06": -3.1, "DD-PBE0": -3.0, "HISS": -3.1}, "range_in_decades": 1.2, "H's_rate_over_D's": 1.1}, "400 °C": {"prefactor_THz": 1.8, "log10_of_the_rate_per_second": {"r²SCAN": -0.5, "HSE06": 0.4, "DD-PBE0": 0.4, "HISS": 0.3}, "range_in_decades": 1.0, "H's_rate_over_D's": 1.1}}, "notes": ["At the saddle, relaxing in HSE06 led to another structure, with a move of 0.6 Å, so that has no value."]}]}], "note_on_the_runs": "A run of rough relaxations has up to four, with the time of all and the steps of the longest.", "run_times": ["rough r²SCAN relaxations of a search, in our DFT code, 9 runs (152 atoms): 316 to 1,378 s each on 4 vCPUs (AMD EPYC, Intel Xeon).", "rough r²SCAN bands, with their saddles and descents, in our DFT code, 29 runs (152 atoms): 220 to 2,458 s each on 4 vCPUs (AMD EPYC, AMD EPYC 9755, Intel Xeon).", "r²SCAN saddle search and single point, in our DFT code, 3 runs (152 atoms): 257 to 430 s each on 8 vCPUs (AMD EPYC 9755, Intel Xeon).", "single points in HSE06, DD-PBE0, HISS, with the search for lower states, in our DFT code, 6 runs (152 atoms): 40 to 75 s each on one H100.", "HSE06 saddle search and single point, in our DFT code, 3 runs (152 atoms): 28 to 63 s each on one H100.", "r²SCAN relaxation and single point, in our DFT code, 3 runs (152 atoms): 253 to 454 s each on 8 vCPUs (AMD EPYC 9755, Intel Xeon).", "HSE06 relaxation and single point, in our DFT code, 3 runs (152 atoms): 27 to 46 s each on one H100.", "the whole cell's rough r²SCAN force constants, by finite differences, in our DFT code, 4 runs (152 atoms): 138 to 160 s each on one H100."]}